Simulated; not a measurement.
{"formula": "Mg5MoRh6", "space_group": "Immm", "property": "plasma frequency and Fermi velocity", "method": {"name": "r²SCAN", "program": "The DFT code and BoltzTraP2 26.3.1", "known_error": "In our tests on 28 metals, its plasma frequencies missed the measured ones by 13% in the median and were mostly too high, most of all in the magnets Fe and FeSn, at 1.7 and 2.6 times the measured."}, "notes": ["BoltzTraP2 interpolated the bands from 484 irreducible k-points. The sums over the Fermi surface are at 300 K, without spin–orbit coupling. The plasma frequency is Drude's, unscreened. All electrons are taken to have one mean free path λ, which isn't calculated. Correlations that make electrons heavier are left out."], "structure": {"cell": {"a": 4.379, "b": 6.189, "c": 13.061}, "sites": [["Mg", "2a", 0, 0, 0], ["Mg", "4i", 0, 0, 0.3286], ["Mg", "4j", 0.5, 0, 0.1666], ["Mo", "2d", 0.5, 0, 0.5], ["Rh", "4h", 0, 0.239, 0.5], ["Rh", "8l", 0, 0.257, 0.1607]], "relaxed_in": "r²SCAN", "starting_structure": "a guess, made by putting other elements into another crystal's structure, and relaxing or resizing it with learned potentials"}, "values": {"plasma_frequency_eV": 3.89, "rms_fermi_velocity_1e5_m_per_s": 4.86, "resistivity_times_mean_free_path_1e-16_ohm_m2": 16.6, "lowest_plasma_frequency_eV": 3.26, "highest_plasma_frequency_eV": 4.25, "resistivity_times_mean_free_path_along_best_axis_1e-16_ohm_m2": 13.4, "resistivity_times_mean_free_path_along_worst_axis_1e-16_ohm_m2": 21.1}, "ground_state": {"method": "r²SCAN", "program": "dft", "energy_above_hull_meV_per_atom": 0, "magnetic_order": "none"}, "notes_on_the_results": {"notes": ["The plasma frequency is 4.25 eV along a, 4.08 along b and 3.26 along c, with a root mean square of 3.89. On their own k-mesh, these sums have 0.36 states per eV and atom at the Fermi level.", "The resistivity times λ is 13.4 × 10⁻¹⁶ Ω m² along a, 17.1 along b and 21.1 along c, with a harmonic mean of 16.6."]}, "run_times": {"this_property": ["r²SCAN single point with band energies, 5 runs (12 atoms, 243 k-points): from 11 s (bands at 77 k-points) to 20 s (bands at 320 k-points) on 16 vCPUs (AMD EPYC), summing to 80 s.", "BoltzTraP2, band interpolation and Boltzmann transport, 3 runs (12 atoms, 5 bands): from 6 s (484 irreducible k-points) to 7 s (192 irreducible k-points) on 4 vCPUs (AMD EPYC), summing to 20 s.", "Together these used 23 vCPU-minutes."]}}